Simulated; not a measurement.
{"material": "P-62m Pd₂Si(11-21) on R-3c LaAlO₃(0001)", "family": "metals on semiconductors and insulators", "design": {"substrate": "LaAlO3", "film": "Pd2Si", "fit": 1}, "method": "One abrupt interface between two stoichiometric slabs in vacuum, at 0 K, with the film strained to the substrate. Indices are on the axes of each space group's standard setting. Each crystal was relaxed beforehand in r²SCAN+rVV10 in VASP. The learned potential PET-MAD ranked its faces and endings, and with D3 chose the arrangement, and but for magnetic metals and some other magnets set the film's thinning and inner displacements and each slab's far face, which DFT holds as they are. r²SCAN+rVV10 in our DFT code (PAW, 480 eV, dipole correction) relaxed up to 6 Å on each side of the interface, and the same atoms of each slab alone, for up to three pairs of endings. The values are those of the pair with the highest work of separation less the cost of its two cuts, which is the potential's less what the bare slabs gain in DFT. Band edges are those of the unstrained bulk crystals in HSE06, plus any spin–orbit shift from r²SCAN in VASP, lined up by the atoms' potentials in each slab's middle, and followed to the interface along any field there.", "check_against_measurements": {"summary": "The barriers were compared with published measurements on 249 pairs, whatever face was measured and with a pair's two barriers related by its measured gap, and were 0.45 eV off for electrons and 0.53 for holes (root mean square), with the largest misses on wide gaps. Their differences between two substrates under one metal beat predicting none, though for electrons only narrowly without the gaps of over 5 eV, but those between two metals on one substrate didn't: they were 0.44 eV off against 0.38, though 70% of those measured at 0.2 eV or more had the right sign. The works were compared with those of 62 pairs, mostly from liquid drops on ceramics or glass and then raised by 28% (the median by which the solid metals' calculated surface energies exceed their liquids' measured surface tensions), and were 0.76 J/m² too high on average, most of all on nitrides, SiC and diamond, and their differences were worse than predicting none (1.04 against 0.54 J/m²). The dipole is unchecked. Where two metals' barriers were calculated to differ by 0.65 eV or more, the measured difference was typically a third of that, so a ranking of metals is the calculation's, and may not hold in real contacts. The 25 electron barriers that were calculated at 0.6 eV or less, with 1.5 eV or more for holes, were 0.5 eV too low on average. About a fifth of the library was added after this comparison: most of its magnets, ordered alloys and semimetals, every crystal of over 24 atoms, and those with Pr, Nd or a noble gas. Eleven electron barriers with those metals, seven of them Cr's, were then 0.77 eV off, or 0.43 without Cr on BN, which was 2.2 eV too low. Three more were stopped unfinished.", "properties": {"electron barrier": {"bar": "missed, with an error in a change of substrate of 0.63 eV, against a bar of 0.40 and 1.31 for predicting no change", "least_change_taken_as_resolved": "0.65 eV"}, "hole barrier": {"bar": "missed, with an error in a change of substrate of 0.80 eV, against a bar of 0.40 and 1.71 for predicting no change", "least_change_taken_as_resolved": "0.8 eV"}}, "failed": {"a barrier's change between two metals on one substrate": "an error of 0.44 eV, against a bar of 0.40 and 0.38 for predicting no change", "work of separation": "an error in a change of 1.04 J/m², against a bar of 0.45 and 0.54 for predicting no change"}}, "known_limit": "Against measurements of liquid metals on crystals with a gap, this method's works of separation did worse than predicting no change. They are those of ideal, clean faces, and can be many times the measured ones, above all on diamond, SiC and nitrides.", "warnings": ["Nothing tests how far the two crystals would react in time, or whether this interface could be grown. Other faces, endings or oxygen contents can give very different values."], "caution": "Some of these results are doubtful; see the notes after them.", "substrate": {"formula": "LaAlO3", "space_group": "R-3c", "lattice_lengths_A": [5.35, 5.35, 13.066], "face": "(0001)", "cells_in_the_ending": 2, "outer_planes_before_relaxing": "LaO₃, Al₂ at 1.1 Å, La₂O₆ at 2.2 Å", "on_the_relaxed_bare_face": "each element's outermost atom lies at a depth of 0.0 Å for O, 0.2 Å for La and 1.4 Å for Al", "hse06_gap_eV": 5.24, "r2scan_rvv10_gap_without_spin_orbit_coupling_eV": 4.34, "spin_orbit_coupling_included": true, "bare_ionisation_energy_eV": 7.07, "bare_electron_affinity_eV": 1.82}, "film": {"formula": "Pd2Si", "space_group": "P-62m", "lattice_lengths_A": [6.466, 6.466, 3.492], "face": "(11-21)", "cells_in_the_ending": 1, "outer_planes_before_relaxing": "Pd₂Si₂, Pd₃ at 0.6 Å, PdSi at 1.2 Å, Pd₂Si₂ at 2.5 Å", "on_the_relaxed_bare_face": "each element's outermost atom lies at a depth of 0.0 Å for Si and 0.0 Å for Pd", "note": "The lattice lengths are the unstrained crystal's, and the bare levels the strained film's.", "bare_work_function_eV": 5.07}, "fit": "2 cells of Pd₂Si(11-21) on 4 of LaAlO₃(0001), with [11-2-6] along [01-10], in 99.1 Å² and 270 atoms; the film is strained by −2.6% and −4.5% in the plane and +4.8% along its normal", "values": {"electron_barrier_eV": 0.99, "hole_barrier_eV": 4.25, "work_of_separation_J_per_m2": 1.08, "shortest_distance_across_A": 1.71, "interface_dipole_eV": 2.26}, "standard_errors": {}, "definitions": {"electron_barrier_eV": "The substrate's conduction edge less the Fermi level.", "hole_barrier_eV": "The Fermi level less the substrate's valence edge.", "work_of_separation_J_per_m2": "The energy to part the interface into two relaxed slabs, with the film still strained.", "shortest_distance_across_A": "The shortest distance between an atom of the substrate and one of the film.", "interface_dipole_eV": "How far joining raises the film's levels against the substrate's, from where a common vacuum level puts them."}, "search": ["the learned potential PET-MAD, with D3's dispersion, relaxed 32 placings, and has a work of separation of 1.28 J/m² for this one", "LaAlO₃(0001) is made neutral by a partly filled outer plane, and ends, before relaxing and in 2 cells of its face, in LaO₃, Al₂ at 1.1 Å, La₂O₆ at 2.2 Å", "Pd₂Si ends, before relaxing and in one cell of its face, in Pd₂Si₂, Pd₃ at 0.6 Å, PdSi at 1.2 Å, Pd₂Si₂ at 2.5 Å"], "other_endings": [], "bonding": "shortest distance across 1.71 Å (Si–O, the film's atom first); contacts within 1.17 times their covalent radii and 0.7 Å of both atoms' shortest: Si–O 3.0 per nm² at 1.71–1.72 Å, Pd–La 5.0 per nm² at 2.83–3.41 Å, Si–La 1.0 per nm² at 3.35 Å", "structure": {"cell_A": [[-8.024, -4.633, 0.0], [5.35, -9.266, 0.0], [0.0, 0.0, 46.08]], "symbols": "La O O O Al Al La O O O La O O O Al Al La O O O La O O O Al Al La O O O La O O O Al Al La O O O La O O O Al Al La O O O La O O O Al Al La O O O La O O O Al Al La O O O La O O O Al Al La O O O La O O O Al Al O O La O La O O O Al Al La O O O La O O O Al Al La O O O La O O O Al Al La O O O La O O O Al Al La O O O La O O O Al Al La O O O La O O O Al Al La O O O La O O O Al Al La O O O La O O O Al Al La O O O La O O O Al Al O O La O Si Pd Pd Pd Pd Pd Pd Si Si Si Pd Pd Pd Pd Pd Pd Si Si Si Pd Pd Pd Pd Pd Pd Si Si Si Pd Pd Pd Pd Pd Pd Si Si Si Pd Pd Pd Pd Pd Pd Si Si Si Pd Pd Pd Pd Pd Pd Si Si Si Pd Pd Pd Pd Pd Pd Si Si Si Pd Pd Pd Pd Pd Pd Si Si Si Pd Pd Pd Pd Pd Pd Si Si Si Pd Pd Pd Pd Pd Pd Si Si", "substrate_atoms": 180, "positions_from_the_learned_potential_A": [[0.02, -12.19, 6.76], [-6.63, -4.9, 7.06], [-3.92, -5.58, 6.92], [-3.28, -2.03, 6.5], [-0.04, -6.23, 8.04], [-5.38, -5.93, 7.94], [-5.31, -9.27, 8.92], [-1.47, -6.82, 8.96], [-4.11, -7.17, 8.9], [-5.1, -4.64, 9.17], [-2.71, -4.64, 9.0], [-6.66, -6.85, 8.92], [-1.44, -2.46, 8.89], [0.15, -4.67, 8.84], [-2.7, -7.7, 10.08], [0.02, -3.1, 9.89], [2.72, -10.78, 11.18], [-6.63, -3.95, 11.16], [-3.93, -3.63, 11.19], [-2.88, -6.12, 11.09], [-5.4, -6.22, 11.13], [-1.27, -3.99, 11.08], [1.37, -3.77, 11.12], [-0.12, -1.54, 11.08], [-5.35, -9.26, 12.2], [-2.69, -4.62, 12.21], [-2.67, -7.72, 13.3], [1.26, -5.27, 13.3], [-1.41, -5.54, 13.3], [-2.52, -3.09, 13.3], [-0.0, -3.09, 13.3], [-4.09, -5.27, 13.3], [-6.76, -5.54, 13.3], [-5.2, -7.72, 13.3], [-0.0, -6.18, 14.39], [-5.35, -6.18, 14.39], [-0.0, -0.0, 15.47], [-3.94, -2.45, 15.47], [-1.26, -2.19, 15.47], [-0.15, -4.63, 15.47], [-2.67, -4.63, 15.47], [1.41, -2.45, 15.47], [-3.94, -6.82, 15.47], [-5.5, -4.63, 15.47], [-2.67, -7.72, 16.56], [-0.0, -3.09, 16.56], [-0.0, -6.18, 17.65], [-4.09, -8.36, 17.65], [1.26, -3.99, 17.65], [0.15, -1.54, 17.65], [-5.35, -6.18, 17.65], [-1.41, -3.73, 17.65], [-4.09, -3.99, 17.65], [-2.52, -6.18, 17.65], [2.67, -4.63, 18.74], [-2.67, -4.63, 18.74], [-2.67, -7.72, 19.83], [-1.26, -0.9, 19.83], [-6.61, -5.27, 19.83], [-5.5, -7.72, 19.83], [-0.0, -3.09, 19.83], [-3.94, -5.54, 19.83], [-1.26, -5.27, 19.83], [-2.83, -3.09, 19.83], [0.01, -6.19, 20.93], [-5.36, -6.18, 20.9], [-5.31, -9.21, 21.99], [-1.41, -6.85, 22.09], [-4.05, -7.03, 22.05], [-5.26, -4.64, 22.0], [-2.72, -4.67, 21.91], [1.28, -2.25, 21.93], [-1.45, -2.56, 21.97], [0.15, -4.69, 22.08], [-0.03, -12.35, 23.15], [0.03, -3.1, 23.05], [-2.63, -1.59, 24.1], [-6.72, -3.92, 24.13], [-3.94, -3.76, 24.11], [-2.79, -6.14, 24.4], [-5.38, -6.14, 24.14], [-1.21, -3.94, 24.31], [1.48, -3.62, 24.17], [-0.21, -1.5, 23.89], [2.61, -4.79, 25.2], [-2.71, -4.53, 25.08], [1.06, -5.21, 26.07], [-2.63, -3.58, 26.55], [0.03, -3.03, 26.45], [-6.69, -5.81, 25.99], [-2.65, -7.56, 6.76], [-3.95, -9.53, 7.06], [-1.24, -10.21, 6.92], [-0.6, -6.67, 6.5], [-2.71, -1.59, 8.04], [-2.71, -10.56, 7.94], [-7.98, -4.64, 8.92], [1.2, -11.45, 8.96], [-1.43, -11.8, 8.9], [-2.42, -9.28, 9.17], [-0.04, -9.27, 9.0], [-3.98, -11.48, 8.92], [1.24, -7.09, 8.89], [2.83, -9.3, 8.84], [-0.03, -12.34, 10.08], [2.7, -7.73, 9.89], [0.04, -6.15, 11.18], [-3.96, -8.58, 11.16], [-1.26, -8.26, 11.19], [-0.21, -10.75, 11.09], [-2.72, -10.85, 11.13], [1.41, -8.62, 11.08], [4.05, -8.4, 11.12], [2.55, -6.18, 11.08], [-2.68, -13.9, 12.2], [-0.01, -9.25, 12.21], [-0.0, -12.35, 13.3], [3.94, -9.91, 13.3], [1.26, -10.17, 13.3], [0.15, -7.72, 13.3], [2.67, -7.72, 13.3], [-1.41, -9.91, 13.3], [-4.09, -10.17, 13.3], [-2.52, -12.35, 13.3], [2.67, -10.81, 14.39], [-2.67, -10.81, 14.39], [2.67, -4.63, 15.47], [-1.26, -7.08, 15.47], [1.41, -6.82, 15.47], [2.52, -9.27, 15.47], [-0.0, -9.27, 15.47], [4.09, -7.08, 15.47], [-1.26, -11.45, 15.47], [-2.83, -9.27, 15.47], [-5.35, -3.09, 16.56], [2.67, -7.72, 16.56], [-2.67, -1.54, 17.65], [-1.41, -13.0, 17.65], [3.94, -8.62, 17.65], [2.83, -6.18, 17.65], [-2.67, -10.81, 17.65], [1.26, -8.36, 17.65], [-1.41, -8.62, 17.65], [0.15, -10.81, 17.65], [5.35, -9.27, 18.74], [-0.0, -9.27, 18.74], [-5.35, -3.09, 19.83], [1.41, -5.54, 19.83], [-3.94, -9.91, 19.83], [-2.83, -12.35, 19.83], [2.67, -7.72, 19.83], [-1.26, -10.17, 19.83], [1.41, -9.91, 19.83], [-0.15, -7.72, 19.83], [-2.67, -1.57, 20.91], [-2.68, -10.82, 20.9], [-2.63, -13.87, 21.94], [1.25, -11.46, 22.0], [-1.4, -11.66, 22.0], [-2.55, -9.28, 22.1], [-0.02, -9.29, 21.91], [-4.06, -11.5, 21.99], [1.27, -7.15, 21.99], [2.84, -9.32, 22.09], [-2.69, -7.71, 23.29], [2.7, -7.73, 23.08], [0.04, -6.14, 24.17], [-4.02, -8.61, 24.26], [-1.26, -8.37, 24.38], [-0.16, -10.79, 24.17], [-2.71, -10.8, 24.1], [1.45, -8.58, 24.28], [4.14, -8.24, 24.28], [2.54, -6.17, 24.05], [0.07, -0.21, 25.11], [0.03, -9.32, 25.06], [3.97, -10.03, 26.08], [0.73, -9.53, 26.63], [2.8, -8.04, 26.4], [-4.26, -10.28, 26.4], [0.78, -5.43, 39.45], [-5.26, -8.91, 39.58], [-2.94, -7.57, 39.01], [-6.81, -5.25, 39.11], [-2.87, -12.09, 39.11], [-0.88, -10.17, 38.42], [-4.16, -4.49, 38.42], [-3.41, -9.9, 38.48], [-5.19, -6.82, 38.47], [-1.54, -6.76, 37.28], [0.48, -5.6, 36.98], [-5.19, -8.86, 36.65], [-2.42, -8.88, 36.5], [-3.81, -6.46, 36.5], [-3.31, -11.41, 36.32], [-6.44, -5.98, 36.32], [2.28, -6.6, 35.82], [0.5, -3.54, 35.82], [-3.61, -7.96, 34.65], [-1.52, -6.76, 34.7], [0.78, -5.43, 34.16], [-4.48, -10.09, 34.1], [-5.89, -7.65, 34.1], [-3.95, -5.71, 33.66], [-1.84, -9.38, 33.67], [-6.48, -5.46, 33.43], [-2.9, -11.69, 33.42], [2.26, -4.64, 32.2], [-3.74, -8.04, 32.11], [-1.44, -6.67, 31.72], [-5.39, -4.42, 31.56], [-1.37, -11.25, 31.61], [-6.19, -7.02, 31.33], [-4.03, -10.73, 31.31], [-1.98, -9.07, 30.91], [-3.8, -6.02, 30.81], [-1.31, -12.74, 29.59], [2.11, -4.76, 29.52], [-3.53, -8.14, 29.13], [-0.84, -7.94, 29.15], [-2.28, -5.67, 29.05], [-1.72, -10.45, 28.85], [-4.87, -4.94, 28.74], [-4.02, -10.22, 28.09], [-5.7, -7.14, 28.94], [-0.56, -12.38, 39.45], [1.43, -11.23, 39.58], [3.74, -9.89, 39.01], [-0.13, -7.57, 39.11], [-1.53, -5.14, 39.11], [0.45, -3.22, 38.42], [2.52, -6.81, 38.42], [-2.07, -2.95, 38.48], [1.5, -9.14, 38.47], [5.15, -9.08, 37.28], [-0.86, -12.55, 36.98], [1.5, -11.18, 36.65], [-1.08, -1.93, 36.5], [2.88, -8.78, 36.5], [-1.97, -4.46, 36.32], [0.24, -8.3, 36.32], [-4.41, -4.29, 35.82], [-0.84, -10.49, 35.82], [3.08, -10.27, 34.65], [5.16, -9.07, 34.7], [-0.56, -12.38, 34.16], [-3.14, -3.14, 34.1], [0.79, -9.96, 34.1], [2.73, -8.02, 33.71], [-0.49, -2.41, 33.69], [0.17, -7.81, 33.41], [-1.57, -4.76, 33.44], [0.89, -11.58, 32.18], [2.91, -10.36, 32.18], [-2.81, -13.57, 31.7], [1.34, -6.73, 31.66], [-0.02, -4.31, 31.7], [0.51, -9.3, 31.28], [-2.71, -3.8, 31.33], [-0.64, -2.04, 31.04], [2.97, -8.35, 30.89], [-0.0, -5.83, 29.72], [0.79, -11.6, 29.53], [3.05, -10.2, 29.19], [0.51, -1.02, 29.2], [4.46, -7.78, 29.01], [-0.67, -3.5, 29.16], [1.78, -7.5, 29.02], [-2.88, -3.49, 28.23], [0.65, -9.59, 28.33]], "relaxed_positions_A": [[0.02, -12.19, 6.76], [-6.63, -4.9, 7.06], [-3.92, -5.58, 6.92], [-3.28, -2.03, 6.5], [-0.04, -6.23, 8.04], [-5.38, -5.93, 7.94], [-5.31, -9.27, 8.92], [-1.47, -6.82, 8.96], [-4.11, -7.17, 8.9], [-5.1, -4.64, 9.17], [-2.71, -4.64, 9.0], [-6.66, -6.85, 8.92], [-1.44, -2.46, 8.89], [0.15, -4.67, 8.84], [-2.7, -7.7, 10.08], [0.02, -3.1, 9.89], [2.72, -10.78, 11.18], [-6.63, -3.95, 11.16], [-3.93, -3.63, 11.19], [-2.88, -6.12, 11.09], [-5.4, -6.22, 11.13], [-1.27, -3.99, 11.08], [1.37, -3.77, 11.12], [-0.12, -1.54, 11.08], [-5.35, -9.26, 12.2], [-2.69, -4.62, 12.21], [-2.67, -7.72, 13.3], [1.26, -5.27, 13.3], [-1.41, -5.54, 13.3], [-2.52, -3.09, 13.3], [0.0, -3.09, 13.3], [-4.09, -5.27, 13.3], [-6.76, -5.54, 13.3], [-5.2, -7.72, 13.3], [0.0, -6.18, 14.39], [-5.35, -6.18, 14.39], [0.0, 0.0, 15.47], [-3.94, -2.45, 15.47], [-1.26, -2.19, 15.47], [-0.15, -4.63, 15.47], [-2.67, -4.63, 15.47], [1.41, -2.45, 15.47], [-3.94, -6.82, 15.47], [-5.5, -4.63, 15.47], [-2.67, -7.72, 16.56], [0.0, -3.09, 16.56], [0.0, -6.18, 17.65], [-4.09, -8.36, 17.65], [1.26, -3.99, 17.65], [0.15, -1.54, 17.65], [-5.35, -6.18, 17.65], [-1.41, -3.73, 17.65], [-4.09, -3.99, 17.65], [-2.52, -6.18, 17.65], [2.67, -4.63, 18.74], [-2.67, -4.63, 18.74], [-2.67, -7.72, 19.83], [-1.26, -0.9, 19.83], [-6.61, -5.27, 19.83], [-5.5, -7.72, 19.83], [0.0, -3.09, 19.83], [-3.94, -5.54, 19.83], [-1.26, -5.27, 19.83], [-2.83, -3.09, 19.83], [0.01, -6.2, 20.95], [-5.36, -6.19, 20.92], [-5.32, -9.22, 22.02], [-1.42, -6.86, 22.07], [-4.05, -7.05, 22.05], [-5.25, -4.64, 22.01], [-2.71, -4.67, 21.95], [1.26, -2.25, 21.92], [-1.45, -2.59, 21.96], [0.17, -4.7, 22.08], [-0.03, -12.35, 23.15], [0.03, -3.1, 23.07], [-2.64, -1.59, 24.2], [-6.7, -3.95, 24.15], [-3.92, -3.77, 24.1], [-2.77, -6.13, 24.37], [-5.35, -6.14, 24.21], [-1.2, -3.95, 24.3], [1.5, -3.61, 24.16], [-0.25, -1.48, 23.87], [2.6, -4.79, 25.19], [-2.7, -4.52, 25.08], [1.05, -5.21, 26.05], [-2.62, -3.48, 26.48], [0.03, -3.05, 26.57], [-6.73, -5.86, 25.97], [-2.65, -7.56, 6.76], [-3.95, -9.53, 7.06], [-1.24, -10.21, 6.92], [-0.6, -6.67, 6.5], [-2.71, -1.59, 8.04], [-2.71, -10.56, 7.94], [-7.98, -4.64, 8.92], [1.2, -11.45, 8.96], [-1.43, -11.8, 8.9], [-2.42, -9.28, 9.17], [-0.04, -9.27, 9.0], [-3.98, -11.48, 8.92], [1.24, -7.09, 8.89], [2.83, -9.3, 8.84], [-0.03, -12.34, 10.08], [2.7, -7.73, 9.89], [0.04, -6.15, 11.18], [-3.96, -8.58, 11.16], [-1.26, -8.26, 11.19], [-0.21, -10.75, 11.09], [-2.72, -10.85, 11.13], [1.41, -8.62, 11.08], [4.05, -8.4, 11.12], [2.55, -6.18, 11.08], [-2.68, -13.9, 12.2], [-0.01, -9.25, 12.21], [0.0, -12.35, 13.3], [3.94, -9.91, 13.3], [1.26, -10.17, 13.3], [0.15, -7.72, 13.3], [2.67, -7.72, 13.3], [-1.41, -9.91, 13.3], [-4.09, -10.17, 13.3], [-2.52, -12.35, 13.3], [2.67, -10.81, 14.39], [-2.67, -10.81, 14.39], [2.67, -4.63, 15.47], [-1.26, -7.08, 15.47], [1.41, -6.82, 15.47], [2.52, -9.27, 15.47], [0.0, -9.27, 15.47], [4.09, -7.08, 15.47], [-1.26, -11.45, 15.47], [-2.83, -9.27, 15.47], [-5.35, -3.09, 16.56], [2.67, -7.72, 16.56], [-2.67, -1.54, 17.65], [-1.41, -13.0, 17.65], [3.94, -8.62, 17.65], [2.83, -6.18, 17.65], [-2.67, -10.81, 17.65], [1.26, -8.36, 17.65], [-1.41, -8.62, 17.65], [0.15, -10.81, 17.65], [5.35, -9.27, 18.74], [0.0, -9.27, 18.74], [-5.35, -3.09, 19.83], [1.41, -5.54, 19.83], [-3.94, -9.91, 19.83], [-2.83, -12.35, 19.83], [2.67, -7.72, 19.83], [-1.26, -10.17, 19.83], [1.41, -9.91, 19.83], [-0.15, -7.72, 19.83], [-2.67, -1.57, 20.94], [-2.68, -10.82, 20.93], [-2.64, -13.87, 21.97], [1.23, -11.46, 21.99], [-1.4, -11.68, 22.0], [-2.54, -9.28, 22.1], [-0.02, -9.29, 21.95], [-4.07, -11.49, 21.98], [1.27, -7.17, 21.98], [2.85, -9.33, 22.1], [-2.68, -7.72, 23.28], [2.7, -7.73, 23.1], [0.03, -6.15, 24.21], [-4.0, -8.62, 24.25], [-1.23, -8.37, 24.34], [-0.16, -10.79, 24.17], [-2.7, -10.79, 24.19], [1.45, -8.59, 24.27], [4.16, -8.22, 24.28], [2.52, -6.16, 24.04], [0.06, -0.22, 25.11], [0.04, -9.32, 25.07], [3.95, -10.01, 26.07], [0.78, -9.54, 26.62], [2.8, -8.01, 26.47], [-4.27, -10.27, 26.39], [0.78, -5.43, 39.44], [-5.26, -8.91, 39.57], [-2.95, -7.58, 39.0], [-6.82, -5.26, 39.1], [-2.87, -12.09, 39.1], [-0.89, -10.17, 38.41], [-4.17, -4.49, 38.41], [-3.42, -9.9, 38.47], [-5.19, -6.82, 38.46], [-1.54, -6.77, 37.26], [0.47, -5.6, 36.96], [-5.19, -8.87, 36.64], [-2.42, -8.88, 36.49], [-3.81, -6.47, 36.49], [-3.31, -11.41, 36.31], [-6.45, -5.98, 36.31], [2.27, -6.61, 35.81], [0.5, -3.54, 35.81], [-3.61, -7.96, 34.64], [-1.53, -6.76, 34.69], [0.78, -5.44, 34.15], [-4.48, -10.09, 34.09], [-5.9, -7.65, 34.09], [-3.95, -5.71, 33.62], [-1.83, -9.39, 33.65], [-6.49, -5.47, 33.4], [-2.89, -11.69, 33.41], [2.27, -4.63, 32.21], [-3.71, -8.06, 32.08], [-1.44, -6.67, 31.62], [-5.41, -4.44, 31.51], [-1.37, -11.26, 31.54], [-6.13, -7.04, 31.3], [-4.03, -10.76, 31.37], [-2.01, -9.1, 30.8], [-3.81, -6.04, 30.73], [-1.31, -12.72, 29.5], [2.14, -4.73, 29.51], [-3.52, -8.09, 29.03], [-0.85, -7.93, 29.07], [-2.31, -5.64, 28.97], [-1.68, -10.47, 28.72], [-4.9, -4.88, 28.66], [-3.98, -10.2, 28.08], [-5.66, -7.09, 28.89], [-0.56, -12.38, 39.44], [1.43, -11.23, 39.57], [3.74, -9.89, 39.0], [-0.13, -7.57, 39.1], [-1.53, -5.14, 39.1], [0.45, -3.23, 38.41], [2.52, -6.81, 38.41], [-2.08, -2.95, 38.47], [1.49, -9.14, 38.46], [5.14, -9.08, 37.26], [-0.86, -12.55, 36.96], [1.5, -11.18, 36.64], [-1.08, -1.93, 36.49], [2.88, -8.78, 36.49], [-1.97, -4.46, 36.31], [0.24, -8.3, 36.31], [-4.42, -4.29, 35.81], [-0.84, -10.49, 35.81], [3.08, -10.27, 34.64], [5.16, -9.08, 34.69], [-0.56, -12.39, 34.15], [-3.15, -3.14, 34.09], [0.79, -9.97, 34.09], [2.72, -8.02, 33.69], [-0.5, -2.42, 33.67], [0.17, -7.8, 33.4], [-1.56, -4.77, 33.43], [0.87, -11.6, 32.18], [2.88, -10.39, 32.15], [-2.84, -13.54, 31.67], [1.33, -6.7, 31.65], [-0.01, -4.3, 31.67], [0.45, -9.25, 31.32], [-2.72, -3.91, 31.4], [-0.58, -2.01, 31.11], [2.95, -8.36, 30.9], [-0.02, -5.78, 29.63], [0.83, -11.58, 29.59], [3.04, -10.13, 29.12], [0.52, -1.02, 29.25], [4.45, -7.72, 29.05], [-0.82, -3.44, 29.23], [1.75, -7.5, 29.04], [-2.94, -3.47, 28.17], [0.66, -9.59, 28.32]], "largest_force_eV_per_A": 0.038}, "notes_on_the_results": {"warnings": ["LaAlO₃'s bare levels, and so the dipole, are those of its partly filled plane, and may be far from a real surface's. So may the line-up, where the crystals hardly bond.", "The joined cell has rearranged, moving an atom of O in LaAlO₃ by 1.9 Å, and another search could end elsewhere."]}, "run_times": ["structure search with the learned potential PET-MAD and D3 (270 atoms): 762 s on 16 vCPUs (AMD EPYC).", "r²SCAN+rVV10 potentials and edges of a bulk crystal in our DFT code (10 atoms): 9 s on 16 vCPUs (Intel Xeon).", "HSE06 band edges of a bulk crystal in our DFT code (10 atoms): 6 s on 16 vCPUs (AMD EPYC).", "r²SCAN+rVV10 relaxation of a slab in our DFT code, 3 runs (90 to 270 atoms): 104 to 1,693 s each on 16 vCPUs (AMD EPYC, Intel Xeon).", "r²SCAN+rVV10 single point of a slab in our DFT code (270 atoms): 849 s on 60 vCPUs (Intel Xeon).", "r²SCAN+rVV10 single point of a slab in our DFT code, 2 runs (90 to 180 atoms): 106 to 226 s each on 16 vCPUs (AMD EPYC)."]}